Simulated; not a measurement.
{"series": "Diffusion of Mn along the Σ9 (221)[1-10] symmetric tilt boundary of metals", "what_changes": "the host", "about": "These values are gathered from the members' own records, and the series may have further members that aren't given here. A pair of members is compared in the methods that have both. The methods disagree on it if two put it in opposite orders, each by more than any stated margin, and it's otherwise too close to tell if one is within that margin. Signs are counted likewise. A percentage is null where the mean size is within the margin. Agreement between methods doesn't show that they're right.", "quantities": [{"quantity": "activation energy in the easiest direction, in eV", "methods_and_checks": ["r²SCAN forms and saddles in the DFT code, from a learned potential's search, with the other methods as single points on those structures, scaled to their own lattices. They're at 0 K, with one defect in a small periodic cell. Each activation energy counts from the lowest state in its own cell, so a boundary that binds the mover can have a higher one than the crystal and still carry more. H, B, C, N and O were made to travel only as interstitials. This sort missed its lab check, of activation energies in metals. Differences between guests in one metal were off by 0.41 eV, or 148% of their measured size. Differences between metals' self-diffusion were off by 0.50 eV, or 54% of their measured size. Most guests' measurements are of the triple product, which includes segregation, and were compared with the route's top over the guest in the perfect crystal. The median of three of our higher-energy boundaries stood for a polycrystal. Each was taken in its easiest direction, though a real polycrystal needs the harder ones too."], "members": [{"member": "Cu (fcc)", "r²SCAN": 0.92, "PBEsol": 1.1, "RPBE": 0.85}, {"member": "Rh (fcc)", "r²SCAN": 2.14, "PBEsol": 1.93, "RPBE": 1.79}, {"member": "Ir (fcc)", "r²SCAN": 2.86, "PBEsol": 2.76, "RPBE": 2.59}], "agreement": {"margin": 0.05, "PBEsol against r²SCAN": {"on_each_member's_sign": {"agree": 3, "disagree": 0}, "on_each_pair's_order": {"agree": 3, "disagree": 0}, "mean_difference": -0.0433, "mean_absolute_difference_as_percent_of_the_mean_size": 8.3, "mean_absolute_difference_in_changes_between_members_as_percent_of_their_mean_size": 20.1}, "RPBE against r²SCAN": {"on_each_member's_sign": {"agree": 3, "disagree": 0}, "on_each_pair's_order": {"agree": 3, "disagree": 0}, "mean_difference": -0.23, "mean_absolute_difference_as_percent_of_the_mean_size": 11.7, "mean_absolute_difference_in_changes_between_members_as_percent_of_their_mean_size": 14.4}}}, {"quantity": "segregation energy of the lowest state, in eV (negative where it's bound)", "methods_and_checks": ["r²SCAN forms and saddles in the DFT code, from a learned potential's search, with the other methods as single points on those structures, scaled to their own lattices. They're at 0 K, with one defect in a small periodic cell. Each activation energy counts from the lowest state in its own cell, so a boundary that binds the mover can have a higher one than the crystal and still carry more. H, B, C, N and O were made to travel only as interstitials. This sort missed its lab check, of activation energies in metals. Differences between guests in one metal were off by 0.41 eV, or 148% of their measured size. Differences between metals' self-diffusion were off by 0.50 eV, or 54% of their measured size. Most guests' measurements are of the triple product, which includes segregation, and were compared with the route's top over the guest in the perfect crystal. The median of three of our higher-energy boundaries stood for a polycrystal. Each was taken in its easiest direction, though a real polycrystal needs the harder ones too."], "members": [{"member": "Cu (fcc)", "r²SCAN": -0.11, "PBEsol": -0.04, "RPBE": -0.04}, {"member": "Rh (fcc)", "r²SCAN": -0.12, "PBEsol": -0.06, "RPBE": -0.08}, {"member": "Ir (fcc)", "r²SCAN": -0.14, "PBEsol": -0.07, "RPBE": -0.1}], "agreement": {"margin": 0.05, "PBEsol against r²SCAN": {"on_each_member's_sign": {"agree": 2, "disagree": 0, "too_close_to_tell": 1}, "on_each_pair's_order": {"agree": 0, "disagree": 0, "too_close_to_tell": 3}, "mean_difference": 0.0667, "mean_absolute_difference_as_percent_of_the_mean_size": 54.1, "mean_absolute_difference_in_changes_between_members_as_percent_of_their_mean_size": null}, "RPBE against r²SCAN": {"on_each_member's_sign": {"agree": 2, "disagree": 0, "too_close_to_tell": 1}, "on_each_pair's_order": {"agree": 0, "disagree": 0, "too_close_to_tell": 3}, "mean_difference": 0.05, "mean_absolute_difference_as_percent_of_the_mean_size": 40.5, "mean_absolute_difference_in_changes_between_members_as_percent_of_their_mean_size": null}}}, {"quantity": "activation energy in the easiest direction less the perfect crystal's, in eV", "methods_and_checks": ["r²SCAN forms and saddles in the DFT code, from a learned potential's search, with the other methods as single points on those structures, scaled to their own lattices. They're at 0 K, with one defect in a small periodic cell. Each activation energy counts from the lowest state in its own cell, so a boundary that binds the mover can have a higher one than the crystal and still carry more. H, B, C, N and O were made to travel only as interstitials. This sort missed its lab check, of activation energies in metals. Differences between guests in one metal were off by 0.41 eV, or 148% of their measured size. Differences between metals' self-diffusion were off by 0.50 eV, or 54% of their measured size. Most guests' measurements are of the triple product, which includes segregation, and were compared with the route's top over the guest in the perfect crystal. The median of three of our higher-energy boundaries stood for a polycrystal. Each was taken in its easiest direction, though a real polycrystal needs the harder ones too."], "members": [{"member": "Cu (fcc)", "r²SCAN": -0.97, "PBEsol": -0.93, "RPBE": -0.8}, {"member": "Rh (fcc)", "r²SCAN": -1.48, "PBEsol": -1.98, "RPBE": -1.54}, {"member": "Ir (fcc)", "r²SCAN": -1.42, "PBEsol": -1.79, "RPBE": -1.4}], "agreement": {"margin": 0.05, "PBEsol against r²SCAN": {"on_each_member's_sign": {"agree": 3, "disagree": 0}, "on_each_pair's_order": {"agree": 3, "disagree": 0}, "mean_difference": -0.277, "mean_absolute_difference_as_percent_of_the_mean_size": 23.5, "mean_absolute_difference_in_changes_between_members_as_percent_of_their_mean_size": 105.9}, "RPBE against r²SCAN": {"on_each_member's_sign": {"agree": 3, "disagree": 0}, "on_each_pair's_order": {"agree": 3, "disagree": 0}, "mean_difference": 0.0433, "mean_absolute_difference_as_percent_of_the_mean_size": 6.5, "mean_absolute_difference_in_changes_between_members_as_percent_of_their_mean_size": 45.1}}}, {"quantity": "activation energy of that mover's dilute flux in the easiest direction less the perfect crystal's, in eV (with the segregation energy counted)", "methods_and_checks": ["r²SCAN forms and saddles in the DFT code, from a learned potential's search, with the other methods as single points on those structures, scaled to their own lattices. They're at 0 K, with one defect in a small periodic cell. Each activation energy counts from the lowest state in its own cell, so a boundary that binds the mover can have a higher one than the crystal and still carry more. H, B, C, N and O were made to travel only as interstitials. This sort missed its lab check, of activation energies in metals. Differences between guests in one metal were off by 0.41 eV, or 148% of their measured size. Differences between metals' self-diffusion were off by 0.50 eV, or 54% of their measured size. Most guests' measurements are of the triple product, which includes segregation, and were compared with the route's top over the guest in the perfect crystal. The median of three of our higher-energy boundaries stood for a polycrystal. Each was taken in its easiest direction, though a real polycrystal needs the harder ones too."], "members": [{"member": "Cu (fcc)", "r²SCAN": -1.07, "PBEsol": -0.97, "RPBE": -0.83}, {"member": "Rh (fcc)", "r²SCAN": -1.59, "PBEsol": -2.04, "RPBE": -1.61}, {"member": "Ir (fcc)", "r²SCAN": -1.56, "PBEsol": -1.86, "RPBE": -1.49}], "agreement": {"margin": 0.05, "PBEsol against r²SCAN": {"on_each_member's_sign": {"agree": 3, "disagree": 0}, "on_each_pair's_order": {"agree": 2, "disagree": 0, "too_close_to_tell": 1}, "mean_difference": -0.217, "mean_absolute_difference_as_percent_of_the_mean_size": 20.1, "mean_absolute_difference_in_changes_between_members_as_percent_of_their_mean_size": 105.8}, "RPBE against r²SCAN": {"on_each_member's_sign": {"agree": 3, "disagree": 0}, "on_each_pair's_order": {"agree": 2, "disagree": 0, "too_close_to_tell": 1}, "mean_difference": 0.0967, "mean_absolute_difference_as_percent_of_the_mean_size": 7.8, "mean_absolute_difference_in_changes_between_members_as_percent_of_their_mean_size": 50.0}}}]}